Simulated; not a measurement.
{"title": "Ordered monolayers of R–PO(OH)₂ (R = octadecyl) on bare α-Al₂O₃(1-102)", "method": "Plane-wave PAW DFT in VASP 6.6.1, at 0 K with no vibrations. rev-vdW-DF2 relaxed the structures, and r²SCAN+rVV10, optB88-vdW and BEEF-vdW are single points on those. The three vdW-DFs use VASP's recommended PAW datasets at 500 eV, and r²SCAN+rVV10 harder ones at 600 eV. The single points have real-space projectors, a dipole correction and on a metal a finer mesh of k-points than the relaxations. Smearing is Gaussian, of 0.15 eV on a metal and otherwise 0.03, and energies are extrapolated to none. At each density, rigid molecules with extended chains were packed from random starts, the learned potential PET-MAD-S with D3 relaxed and varied the best of those, and DFT relaxed the lowest few. The free molecule is the lowest of up to four conformers, with its chain extended. A second search on the potential began from the lowest arrangements of the heads and their protons that it had found with ethyl tails.", "known_errors": "This kind of calculation missed our marks against measured monolayers, each of which was compared at its measured density, or else at the one with the lowest energy per molecule. For 33 layers the change of work function was off by 0.5 to 0.6 eV (69 to 87%, by the functional), mostly too negative, which is about as poor as guessing one value. Only 8 of those were measured from a clean face, and there rev-vdW-DF2 was off by 0.4 eV (56%). The tilts of 22 were off by 23° (109%), mostly too large. The thicknesses of 13 were off by 18%, and the densities of 18 by 19%, both mostly too small. The energies are unchecked. A second, harder search of 55 random layers found a packing over 0.1 eV lower for 3 of them, by up to 0.3 eV (16%). It moved their changes of work function, which depend strongly on the packing, by about 0.14 eV (12%) on average, and by up to 1.6 eV. Finer k-points moved 16 layers' energies by at most 0.02 eV (0.3% on average). The layer is a perfect crystal with at most three molecules in its cell, on a flat face. So small a cell can space the heads unevenly, which overstates a layer's crowding. A real layer has disordered chains, domains and pinholes, and may rebuild the face, as thiolates do on Cu, Ag and Au by binding adatoms. The search started from the stated form of the head, with acidic protons free to move, so another form may be lower. No barrier to forming the layer, or to its falling apart, was calculated. The energies leave out the entropy that a gas loses on binding, and any solvent, so they don't by themselves say which density forms. ", "face": {"name": "bare α-Al₂O₃(1-102)", "made": "The slab was cut from the bulk crystal, with 3 layers of five planes, of which the lowest is held. Its back is bare and relaxed. It keeps the lattice constants of r²SCAN+rVV10, and was relaxed again in each layer's own cell."}, "molecule": {"formula": "C₁₈H₃₉O₃P", "smiles": "OP(=O)(O)CCCCCCCCCCCCCCCCCC", "R": "octadecyl"}, "equation": "R–PO(OH)₂ → RPO₃H* + H*", "notation": "* marks what is on the face, and a negative energy is downhill from the clean face and the gas. The H* is on one of the face's anions. A tilt is from the face's normal, and the thickness runs from the clean face's highest atom to each molecule's highest, both other than H, and is averaged over the cell's molecules. The change of work function is that of the vacuum level over the face, against that under the slab. It leaves out band bending.", "layers": [{"molecules_per_nm²": 4.11, "area_per_molecule_Å²": 24.3, "molecules_in_the_cell": 1, "k_points": "4×3", "energy_of_the_equation_per_molecule_eV": {"rev-vdW-DF2": -5.46, "r²SCAN+rVV10": -5.87, "optB88-vdW": -6.24, "BEEF-vdW": -4.52}, "energy_per_area_in_rev-vdW-DF2_eV_per_nm²": -22.4, "change_of_work_function_eV": {"rev-vdW-DF2": -1.15, "r²SCAN+rVV10": -1.1, "optB88-vdW": -1.15, "BEEF-vdW": -1.07}, "tilt_of_each_tail_degrees": [46], "thickness_Å": 18.8, "gauche_bonds_within_the_cell's_tails": 0, "each_molecule's_bonds_to_the_face_Å": ["O–Al 1.82, O–Al 1.88"], "packings_relaxed_with_the_potential": 239, "DFT's_other_packings_above_it_eV_per_molecule": [0.03, 0.18]}, {"molecules_per_nm²": 2.74, "area_per_molecule_Å²": 36.5, "molecules_in_the_cell": 2, "k_points": "2×3", "energy_of_the_equation_per_molecule_eV": {"rev-vdW-DF2": -5.33, "r²SCAN+rVV10": -5.64, "optB88-vdW": -6.05, "BEEF-vdW": -4.68}, "energy_per_area_in_rev-vdW-DF2_eV_per_nm²": -14.6, "change_of_work_function_eV": {"rev-vdW-DF2": -0.32, "r²SCAN+rVV10": -0.25, "optB88-vdW": -0.31, "BEEF-vdW": -0.22}, "tilt_of_each_tail_degrees": [59, 61], "thickness_Å": 14.2, "gauche_bonds_within_the_cell's_tails": 0, "each_molecule's_bonds_to_the_face_Å": ["O–Al 1.83, O–Al 1.84", "O–Al 1.81, O–Al 1.84"], "packings_relaxed_with_the_potential": 480, "DFT's_other_packings_above_it_eV_per_molecule": [0.06, 0.12], "notes_on_the_results": {"doubts": ["Protons moved as it relaxed. In each cell the molecules have given 3 to the face, where by the equation they give 2. The values are of the relaxed structure."]}}], "between_the_densities": {"molecules_per_nm²_with_the_lowest_energy_per_molecule": {"rev-vdW-DF2": 4.11, "r²SCAN+rVV10": 4.11, "optB88-vdW": 4.11, "BEEF-vdW": 2.74}, "one_density_is_within_0.05_eV_of_the_lowest_in_every_method": false, "energy_of_each_added_molecule_eV": {"from 2.74 to 4.11 per nm²": {"rev-vdW-DF2": -5.7, "r²SCAN+rVV10": -6.3, "optB88-vdW": -6.6, "BEEF-vdW": -4.2}}, "note": "An added molecule's energy is a small difference between two layers, which magnifies their errors several times."}, "structure_of_one_layer": {"molecules_per_nm²": 4.11, "cell_Å": [[4.185, -2.254, 0.0], [2.429, 4.509, 0.0], [0.0, 0.0, 54.0]], "atoms_Å": ["O 1.94 0.21 1.00 held", "O 2.41 2.87 1.00 held", "Al 1.07 1.70 1.41 held", "Al 4.14 2.96 1.41 held", "O 4.37 1.15 1.92 held", "O 3.61 -1.35 1.92 held", "Al 2.88 0.31 2.69 held", "Al 6.16 1.46 2.69 held", "O 1.77 1.75 3.13 held", "O 3.79 3.58 3.13 held", "O 5.49 1.72 4.43", "O 3.47 -0.10 4.43", "Al 4.41 3.18 4.82", "Al 5.29 -0.20 4.82", "O 1.23 0.35 5.55", "O 2.91 2.35 5.54", "Al 2.17 4.01 6.26", "Al 3.04 0.64 6.26", "O 2.84 -1.29 6.60", "O 4.85 0.54 6.62", "O 2.35 0.89 7.98", "O 2.76 3.60 7.96", "Al 5.46 0.11 8.36", "Al 2.14 -1.01 8.29", "O 4.70 1.82 9.09", "O 3.95 -0.72 9.08", "Al 3.20 0.98 9.79", "Al 2.25 4.30 9.86", "O 2.17 2.44 10.12", "O 1.68 -0.26 10.12", "O -0.60 0.43 11.57", "P -0.11 1.71 12.30", "O -0.45 2.98 11.52", "O 1.44 1.71 12.54", "C -0.86 1.77 13.93", "C -0.50 3.07 14.66", "C -1.36 3.31 15.90", "C -1.11 4.69 16.51", "C -1.97 5.01 17.74", "C -1.73 6.41 18.29", "C -2.59 6.74 19.51", "C -2.35 8.15 20.06", "C -3.21 8.48 21.28", "C -2.97 9.89 21.82", "C -3.84 10.23 23.03", "C -3.60 11.63 23.58", "C -4.47 11.96 24.79", "C -4.23 13.36 25.36", "C -5.11 13.68 26.57", "C -4.87 15.08 27.15", "C -5.72 15.38 28.37", "C -5.47 16.78 28.95", "H 1.86 2.04 11.65", "H -1.95 1.70 13.77", "H -0.56 0.87 14.49", "H 0.57 3.05 14.93", "H -0.65 3.91 13.97", "H -2.43 3.23 15.63", "H -1.18 2.53 16.66", "H -0.04 4.79 16.78", "H -1.29 5.46 15.73", "H -3.04 4.89 17.47", "H -1.77 4.26 18.53", "H -0.66 6.52 18.56", "H -1.92 7.16 17.50", "H -2.40 6.00 20.31", "H -3.66 6.63 19.25", "H -2.53 8.89 19.26", "H -1.28 8.26 20.33", "H -3.02 7.74 22.08", "H -4.28 8.37 21.01", "H -1.90 10.00 22.09", "H -3.15 10.63 21.02", "H -4.91 10.11 22.76", "H -3.66 9.48 23.83", "H -3.78 12.37 22.78", "H -2.53 11.74 23.86", "H -4.29 11.21 25.59", "H -5.54 11.85 24.52", "H -3.17 13.47 25.63", "H -4.42 14.11 24.56", "H -6.17 13.57 26.30", "H -4.92 12.93 27.36", "H -5.06 15.84 26.36", "H -3.80 15.19 27.41", "H -6.79 15.28 28.11", "H -5.53 14.62 29.15", "H -4.42 16.89 29.27", "H -5.66 17.56 28.19", "H -6.11 16.99 29.82", "H 1.92 -0.90 10.82"]}, "run_times": ["rev-vdW-DF2 relaxation of a molecule in VASP, with the learned potential PET-MAD-S choosing the steps, 3 runs (61 atoms): 573 to 789 s each on 32 vCPUs (AMD EPYC).", "single points of a molecule in VASP, in rev-vdW-DF2, optB88-vdW, BEEF-vdW (61 atoms): 480 s on 32 vCPUs (AMD EPYC).", "single points of a molecule in VASP, in r²SCAN+rVV10 (61 atoms): 666 s on 32 vCPUs (Intel Xeon).", "search over packings with the learned potential PET-MAD-S and D3, 10 runs (43 to 91 atoms): 235 to 587 s each on 16 vCPUs (AMD EPYC, Intel Xeon).", "rev-vdW-DF2 relaxation in VASP, with the learned potential PET-MAD-S choosing the steps, 8 runs (90 to 212 atoms): 391 to 2,913 s each on 32 vCPUs (AMD EPYC, Intel Xeon).", "rev-vdW-DF2 relaxation in VASP, with the learned potential PET-MAD-S choosing the steps, 2 runs (30 atoms): 643 to 783 s each on 16 vCPUs (AMD EPYC, Intel Xeon).", "single points in VASP, in rev-vdW-DF2, optB88-vdW, BEEF-vdW, 3 runs (90 to 212 atoms): 424 to 1,008 s each on 32 vCPUs (AMD EPYC, Intel Xeon).", "single points in VASP, in r²SCAN+rVV10, 4 runs (30 to 212 atoms): 290 to 1,984 s each on 32 vCPUs (AMD EPYC, Intel Xeon).", "single points in VASP, in rev-vdW-DF2, with spin, 2 runs (91 to 212 atoms): 437 to 2,200 s each on 32 vCPUs (AMD EPYC, Intel Xeon).", "single points in VASP, in rev-vdW-DF2, optB88-vdW, BEEF-vdW (30 atoms): 528 s on 16 vCPUs (AMD EPYC).", "search over packings with the learned potential PET-MAD-S and D3, 10 runs (116 to 212 atoms): 997 to 2,782 s each on 32 vCPUs (AMD EPYC, Intel Xeon)."]}